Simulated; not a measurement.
{"reaction": "Ti(CH3)2Cp2 + AlH3 → TiH(CH3)Cp2 + AlH2(CH3)", "what": "Exchange of ligands in the gas: CH3 on Ti changes places with H on the Al of AlH3.", "abbreviations": {"Cp": "cyclopentadienyl, C5H5"}, "about": "One reaction of two uncharged molecules in the gas. The first is a precursor for atomic layer or chemical vapour deposition, a fragment of one or the product of its earlier exchanges, and the other a co-reactant, etchant, by-product or radical that it may meet. Such reactions run where doses overlap, and are only analogues of those on a surface. The reaction was listed by rule, so the same pair may react faster in another way, and its molecules may never have been made. Each is taken as a monomer, though some, such as BH3 and many of Al's, dimerise. Formulas show which atoms are joined, and no multiple bonds.", "method": {"program": "PySCF 2.15.1, in Gaussian basis sets with density fitting. Elements beyond Kr have scalar-relativistic core potentials, and lighter ones no relativity.", "search": "The learned potential OrbMol-v2 searched each molecule's shapes, conformers and spins. It sought the path from random guesses with the bonds half made, and by drawing the free molecules together, and followed each saddle down on both sides. Isomers of one complex are taken to interconvert freely.", "structures": "The lowest few forms of each molecule and the lowest path's saddles were relaxed in ωB97X-D3(BJ), in def2-TZVP with def2-SVP on C and H. So were that path's intermediates, and the reactants' complex and the deepest one where the potential binds them by over 34 kJ/mol, in one whole spin. That functional also gave the harmonic vibrations (by finite differences), the dipoles, the Mayer bond orders and the Hirshfeld charges, whose free atoms are spherical, spin-restricted Hartree–Fock ones.", "energies": "Single points on those structures in def2-TZVPD, with no counterpoise correction. ωB97M-V is the main method, and each molecule has the spin that is lowest in it. Open shells are unrestricted, and so is a singlet saddle, pair's complex or molecule with a partly filled d shell, where ωB97X-D3(BJ) finds that lower. Those states were tested for stability only in that functional, from which the others start. The d⁰ molecules of Cr, Ru and Os were tested too, unless a doubt says otherwise, but are taken as open shells only where all four functionals prefer that by 8 kJ/mol or more, since exact exchange favours it. Other singlet molecules are restricted and untested. r²SCAN has no exact exchange, and usually puts barriers too low. Spin–orbit coupling is left out, but for the levels of free O, OH and halogen atoms, which are from separate first-order PBE0 runs in our DFT code.", "thermal_terms": "Ideal gases at 1 bar, of rigid rotors with unscaled harmonic vibrations, each in one conformer. The entropy of modes under about 100 cm⁻¹ is damped by Grimme's formula. All the methods share these terms.", "rates": "Transition-state theory from the free reactants over each saddle, with Eckart's tunnelling. That is in series with their meeting, as hard spheres 5 Å across, and with the products' parting, by detailed balance with such a meeting (or for a single product, with its falling apart at kT/h). They're forward rates, in the limit of high pressure, with any complex in a steady state. An error of 10 kJ/mol changes one eightfold at 300 °C. The shared entropies' error can be tenfold too, and isn't in the spread."}, "known_errors": ["Against measurements on small molecules, ωB97M-V missed three of our five marks. Its reaction enthalpies are off by 7 kJ/mol on average (8%) in 27 cases with no transition metal, which passed, and by 20 (24%) in 14 with one, which missed. Its 16 rates of abstraction are off threefold on average, which passed. Its 12 other rates are off twentyfold, and their changes between like cases by 106%, which missed. The worst are its only two of transition metals: Ti(NMe2)4 with NH3 is ten million times too slow, for no known reason, and Fe(CO)4 with H2, which changes spin, 20,000 times too fast. Its 20 activation energies are off by 7 kJ/mol (42%), which missed. In that order CCSD(T), which lacks that Ti case, is off by 6%, 16%, elevenfold, eightfold and 21%. Four more cases have no calculated rate. Nearly all the rates are of silanes and germanes, and none is of Mo, W, Ru, Rh or Ir, nor of an exchange between centres, a silylation, an addition to an oxo or a transfer of O.", "In 47 random cases with a rate, most of them small, a separate search from other random starts gave one over ten times higher in 1 (2%), by 300,000 times, and over ten times lower in 2.", "DFT refines only the potential's lowest saddle for a stage, unless that fails. "], "molecules": {"Ti(CH3)2Cp2": {"spin": "singlet", "reacting_bonds": ["Ti–C 2.14 Å, order 1.11"], "dipole_D": 1.65, "symmetry_number": 2}, "AlH3": {"spin": "singlet", "reacting_bonds": ["Al–H 1.59 Å, order 0.95"], "charges_e": ["Al +0.49"], "dipole_D": 0.0, "symmetry_number": 6}, "TiH(CH3)Cp2": {"spin": "singlet", "reacting_bonds": ["Ti–H 1.68 Å, order 0.90"], "dipole_D": 1.83, "symmetry_number": 1}, "AlH2(CH3)": {"spin": "singlet", "reacting_bonds": ["Al–C 1.95 Å, order 1.07"], "charges_e": ["Al +0.52"], "dipole_D": 0.82, "symmetry_number": 2}}, "reaction_enthalpy_at_298_K_kJ_mol": {"ωB97M-V": -36.3, "PW6B95-D3(BJ)": -32.4, "PBE0-D3(BJ)": -36.6, "r²SCAN-D4": -34.1, "range": "4.2 kJ/mol, 12% of their mean size", "signs": "agree"}, "of_which_zero_point_kJ_mol": -0.8, "ωB97M-V_reaction_free_energy_at_1_bar_kJ_mol": {"100 °C": -52.6, "200 °C": -56.4, "300 °C": -60.1, "400 °C": -63.8}, "paths": [{"whole_spin": "singlet", "tries": 88, "path": "The lowest found. A lower one may exist.", "stages": [{"no_barrier": "On the potential the free reactants can fall together into the products' complex with no barrier. ωB97X-D3(BJ) single points at 25 places on that approach, from +5 to -134 kJ/mol over those molecules in their lowest spins, show none over 4 kJ/mol, though one between two of them wouldn't show, and that functional and basis tend to bind more than ωB97M-V does."}], "lowest_complexes_found": [{"what": "the products' complex", "enthalpy_over_the_free_reactants_at_298_K_kJ_mol": {"ωB97M-V": -118.7, "PW6B95-D3(BJ)": -125.8, "PBE0-D3(BJ)": -129.4, "r²SCAN-D4": -125.8, "range": "10.7 kJ/mol, 9% of their mean size", "signs": "agree"}, "entropy_at_298_K_J_mol_K": -133.9, "parting": ["Ti–C 4.20 Å, order 0.02", "Al–H 1.74 Å, order 0.30"], "forming": ["Ti–H 1.71 Å, order 0.61", "Al–C 1.97 Å, order 1.03"], "other_bonds_between_the_two": ["Ti–Al 3.31 Å, order 0.22"], "charge_on_the_first_reactants_atoms_e": 0.19}, {"what": "the reactants' complex", "enthalpy_over_the_free_reactants_at_298_K_kJ_mol": {"ωB97M-V": -48.1, "PW6B95-D3(BJ)": -53.6, "PBE0-D3(BJ)": -57.0, "r²SCAN-D4": -55.7, "range": "8.9 kJ/mol, 17% of their mean size", "signs": "agree"}, "entropy_at_298_K_J_mol_K": -133.8, "parting": ["Ti–C 2.17 Å, order 0.91", "Al–H 1.60 Å, order 0.94"], "forming": ["Ti–H 4.79 Å, order 0.00", "Al–C 2.34 Å, order 0.38"], "charge_on_the_first_reactants_atoms_e": 0.28}]}], "rates": {"no_saddle": "The methods enter only by the reaction's free energy, so their agreement says nothing of the rate's error.", "°C": [100, 200, 300, 400], "log10_rate_constant_cm3_per_molecule_and_s": {"hard spheres": [-9.4, -9.3, -9.3, -9.2]}, "ωB97M-V_log10_chance_per_collision": [0.0, 0.0, 0.0, 0.0], "ωB97M-V_limited_at_300_°C_by": "the reactants' meeting, so this is only a ceiling, and the need to line up can make the real rate far lower"}, "run_times": ["search over shapes, conformers and spins, with the learned potential OrbMol-v2, 2 runs (26 to 29 atoms): 190 to 209 s each on 16 vCPUs (AMD EPYC).", "ωB97X-D3(BJ) relaxations and vibrations, and single points in four functionals, in PySCF, 2 runs (26 to 29 atoms): 2,283 to 4,002 s each on 8 vCPUs (AMD EPYC).", "search over shapes, conformers and spins, with the learned potential OrbMol-v2, 2 runs (4 to 7 atoms): 13 to 23 s each on 4 vCPUs (AMD EPYC, Intel Xeon).", "ωB97X-D3(BJ) relaxations and vibrations, and single points in four functionals, in PySCF, 2 runs (4 to 7 atoms): 15 to 45 s each on 4 vCPUs (AMD EPYC).", "search for a reaction's path, with the learned potential OrbMol-v2 (33 atoms): 1,912 s on 16 vCPUs (AMD EPYC).", "ωB97X-D3(BJ) single points along a path, in PySCF (33 atoms): 827 s on 16 vCPUs (Intel Xeon).", "ωB97X-D3(BJ) relaxation of a complex, its vibrations, and single points in four functionals, in PySCF, 2 runs (33 atoms): 5,396 to 6,458 s each on 16 vCPUs (AMD EPYC)."]}